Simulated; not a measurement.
{"material": "P2₁/m ZrTe₃(001) on Cmce KO(110)", "family": "metals on semiconductors and insulators", "design": {"substrate": "KO", "film": "ZrTe3", "fit": 1}, "method": "One abrupt interface between two stoichiometric slabs in vacuum, at 0 K, with the film strained to the substrate. Indices are on the axes of each space group's standard setting. Each crystal was relaxed beforehand in r²SCAN+rVV10 in VASP. The learned potential PET-MAD ranked its faces and endings, and with D3 chose the arrangement, and but for magnetic metals and some other magnets set the film's thinning and inner displacements and each slab's far face, which DFT holds as they are. r²SCAN+rVV10 in our DFT code (PAW, 480 eV, dipole correction) relaxed up to 6 Å on each side of the interface, and the same atoms of each slab alone, for up to three pairs of endings. The values are those of the pair with the highest work of separation less the cost of its two cuts, which is the potential's less what the bare slabs gain in DFT. Band edges are those of the unstrained bulk crystals in HSE06, plus any spin–orbit shift from r²SCAN in VASP, lined up by the atoms' potentials in each slab's middle, and followed to the interface along any field there.", "check_against_measurements": {"summary": "The barriers were compared with published measurements on 249 pairs, whatever face was measured and with a pair's two barriers related by its measured gap, and were 0.45 eV off for electrons and 0.53 for holes (root mean square), with the largest misses on wide gaps. Their differences between two substrates under one metal beat predicting none, though for electrons only narrowly without the gaps of over 5 eV, but those between two metals on one substrate didn't: they were 0.44 eV off against 0.38, though 70% of those measured at 0.2 eV or more had the right sign. The works were compared with those of 62 pairs, mostly from liquid drops on ceramics or glass and then raised by 28% (the median by which the solid metals' calculated surface energies exceed their liquids' measured surface tensions), and were 0.76 J/m² too high on average, most of all on nitrides, SiC and diamond, and their differences were worse than predicting none (1.04 against 0.54 J/m²). The dipole is unchecked. Where two metals' barriers were calculated to differ by 0.65 eV or more, the measured difference was typically a third of that, so a ranking of metals is the calculation's, and may not hold in real contacts. The 25 electron barriers that were calculated at 0.6 eV or less, with 1.5 eV or more for holes, were 0.5 eV too low on average. About a fifth of the library was added after this comparison: most of its magnets, ordered alloys and semimetals, every crystal of over 24 atoms, and those with Pr, Nd or a noble gas. Eleven electron barriers with those metals, seven of them Cr's, were then 0.77 eV off, or 0.43 without Cr on BN, which was 2.2 eV too low. Three more were stopped unfinished.", "properties": {"electron barrier": {"bar": "missed, with an error in a change of substrate of 0.63 eV, against a bar of 0.40 and 1.31 for predicting no change", "least_change_taken_as_resolved": "0.65 eV"}, "hole barrier": {"bar": "missed, with an error in a change of substrate of 0.80 eV, against a bar of 0.40 and 1.71 for predicting no change", "least_change_taken_as_resolved": "0.8 eV"}}, "failed": {"a barrier's change between two metals on one substrate": "an error of 0.44 eV, against a bar of 0.40 and 0.38 for predicting no change", "work of separation": "an error in a change of 1.04 J/m², against a bar of 0.45 and 0.54 for predicting no change"}}, "known_limit": "Against measurements of liquid metals on crystals with a gap, this method's works of separation did worse than predicting no change. They are those of ideal, clean faces, and can be many times the measured ones, above all on diamond, SiC and nitrides.", "warnings": ["Nothing tests how far the two crystals would react in time, or whether this interface could be grown. Other faces, endings or oxygen contents can give very different values."], "caution": "Some of these results are doubtful; see the notes after them.", "substrate": {"formula": "KO", "space_group": "Cmce", "lattice_lengths_A": [6.664, 6.911, 6.423], "face": "(110)", "cells_in_the_ending": 1, "outer_planes_before_relaxing": "KO, KO at 0.9 Å, KO at 2.4 Å", "on_the_relaxed_bare_face": "each element's outermost atom lies at a depth of 0.0 Å for K and 0.2 Å for O", "hse06_gap_eV": 4.24, "r2scan_rvv10_gap_without_spin_orbit_coupling_eV": 2.93, "spin_orbit_coupling_included": false, "bare_ionisation_energy_eV": 3.61, "bare_electron_affinity_eV": -0.63}, "film": {"formula": "ZrTe3", "space_group": "P2_1/m", "lattice_lengths_A": [5.916, 3.972, 10.22], "face": "(001)", "cells_in_the_ending": 1, "outer_planes_before_relaxing": "Te₂, Zr at 1.7 Å, Te at 2.9 Å", "on_the_relaxed_bare_face": "each element's outermost atom lies at a depth of 0.0 Å for Te and 1.7 Å for Zr", "note": "The lattice lengths are the unstrained crystal's, and the bare levels the strained film's.", "bare_work_function_eV": 4.95}, "fit": "4 cells of ZrTe₃(001) on 3 of KO(110), with [010] along [1-1-2], in 92.5 Å² and 160 atoms; the film is strained by +2.3% and −3.8% in the plane and +0.5% along its normal", "values": {"electron_barrier_eV": 3.2, "hole_barrier_eV": 1.04, "work_of_separation_J_per_m2": 0.42, "shortest_distance_across_A": 3.43, "interface_dipole_eV": 2.38}, "standard_errors": {}, "definitions": {"electron_barrier_eV": "The substrate's conduction edge less the Fermi level.", "hole_barrier_eV": "The Fermi level less the substrate's valence edge.", "work_of_separation_J_per_m2": "The energy to part the interface into two relaxed slabs, with the film still strained.", "shortest_distance_across_A": "The shortest distance between an atom of the substrate and one of the film.", "interface_dipole_eV": "How far joining raises the film's levels against the substrate's, from where a common vacuum level puts them."}, "search": ["the learned potential PET-MAD, with D3's dispersion, relaxed 32 placings, and has a work of separation of 0.56 J/m² for this one", "KO ends, before relaxing and in one cell of its face, in KO, KO at 0.9 Å, KO at 2.4 Å", "ZrTe₃ ends, before relaxing and in one cell of its face, in Te₂, Zr at 1.7 Å, Te at 2.9 Å"], "other_endings": [], "bonding": "shortest distance across 3.43 Å (Te–K, the film's atom first); contacts within 1.17 times their covalent radii and 0.7 Å of both atoms' shortest: Te–K 8.6 per nm² at 3.43–3.87 Å", "structure": {"cell_A": [[4.8, 6.424, 0.0], [-9.6, 6.424, 0.0], [0.0, 0.0, 51.2]], "symbols": "K O O K K O O K K O O K K O O K K O O K K O O K K O O K K O O K K O O K K O O K K O O K K O O K K O O K K O O K K O O K K O O K K O O K K O O K K O O K K O O K K O O K K O O K K O O K K O O K Te Te Zr Te Te Zr Te Te Te Te Zr Te Te Zr Te Te Te Te Zr Te Te Zr Te Te Te Te Zr Te Te Zr Te Te Te Te Zr Te Te Zr Te Te Te Te Zr Te Te Zr Te Te Te Te Zr Te Te Zr Te Te Te Te Zr Te Te Zr Te Te", "substrate_atoms": 96, "positions_from_the_learned_potential_A": [[-5.9, 5.01, 6.78], [-8.29, 5.95, 6.94], [-2.58, 6.86, 7.72], [-0.09, 8.03, 7.62], [-3.37, 11.25, 9.24], [-0.95, 10.07, 9.13], [-0.09, 9.18, 10.0], [-2.46, 8.04, 10.06], [-5.69, 4.82, 11.58], [-8.08, 5.98, 11.59], [-2.4, 6.87, 12.44], [-4.79, 8.03, 12.45], [-3.2, 11.24, 13.98], [-0.79, 10.08, 13.99], [-4.71, 9.19, 14.84], [-2.3, 8.03, 14.85], [-5.51, 4.82, 16.38], [-7.9, 5.98, 16.39], [-2.22, 6.87, 17.24], [-4.61, 8.03, 17.25], [-3.03, 11.24, 18.77], [-5.42, 3.66, 18.78], [-4.53, 9.18, 19.59], [-2.12, 8.04, 19.7], [-5.32, 4.84, 21.18], [-7.72, 5.95, 21.23], [-2.05, 6.88, 22.07], [-4.44, 7.99, 22.02], [-2.92, 11.34, 23.79], [-5.19, 3.69, 23.42], [-4.32, 9.21, 24.23], [-1.82, 8.37, 24.65], [3.7, 5.01, 6.78], [1.31, 5.95, 6.94], [-7.38, 6.86, 7.72], [-4.89, 8.03, 7.62], [1.43, 4.82, 9.24], [-5.75, 10.07, 9.13], [-4.89, 9.18, 10.0], [-7.26, 8.04, 10.06], [-5.69, 11.24, 11.58], [1.52, 5.98, 11.59], [-7.2, 6.87, 12.44], [0.01, 1.61, 12.45], [1.6, 4.82, 13.98], [-5.59, 10.08, 13.99], [0.09, 2.77, 14.84], [-7.1, 8.03, 14.85], [-5.51, 11.24, 16.38], [1.7, 5.98, 16.39], [-7.02, 6.87, 17.24], [0.19, 1.61, 17.25], [1.77, 4.82, 18.77], [-5.42, 10.08, 18.78], [0.27, 2.76, 19.59], [-6.91, 8.03, 19.69], [-5.35, 11.24, 21.2], [1.89, 5.96, 21.23], [-6.86, 6.85, 22.07], [0.37, 1.58, 21.97], [1.87, 4.95, 23.84], [-5.23, 10.06, 23.45], [0.51, 2.8, 24.17], [-6.74, 8.25, 24.59], [-1.1, 5.01, 6.78], [-3.49, 5.95, 6.94], [2.22, 6.86, 7.72], [-0.09, 1.61, 7.62], [-3.37, 4.82, 9.24], [-0.95, 3.65, 9.13], [-0.09, 2.76, 10.0], [2.34, 8.04, 10.06], [-0.89, 4.82, 11.58], [-3.28, 5.98, 11.59], [2.4, 6.87, 12.44], [0.01, 8.03, 12.45], [-3.2, 4.82, 13.98], [-0.79, 3.66, 13.99], [0.09, 9.19, 14.84], [-2.3, 1.61, 14.85], [-0.71, 4.82, 16.38], [-3.1, 5.98, 16.39], [2.58, 6.87, 17.24], [0.19, 8.03, 17.25], [-3.03, 4.82, 18.77], [-0.62, 3.66, 18.78], [0.27, 9.18, 19.59], [-2.12, 1.62, 19.69], [-0.54, 4.84, 21.18], [-2.91, 5.97, 21.26], [2.74, 6.86, 22.07], [0.35, 8.0, 21.99], [-2.92, 5.01, 23.91], [-0.38, 3.67, 23.4], [0.54, 9.25, 24.17], [-1.87, 1.87, 24.43], [-2.89, 9.58, 44.42], [-0.63, 7.93, 44.4], [-5.37, 3.94, 42.74], [-2.97, 2.32, 41.55], [-1.77, 8.76, 40.53], [0.62, 7.14, 39.36], [-4.14, 3.13, 37.7], [-6.66, 4.77, 37.62], [-1.77, 8.8, 34.29], [0.51, 7.2, 34.23], [-4.25, 3.2, 32.57], [-6.65, 4.8, 31.39], [-0.65, 8.01, 30.37], [-3.02, 9.64, 29.17], [-3.05, 2.43, 27.59], [-5.49, 3.98, 27.47], [1.91, 6.36, 44.42], [-5.43, 11.14, 44.4], [-0.57, 0.73, 42.74], [-7.77, 5.53, 41.55], [3.03, 5.55, 40.53], [-4.18, 10.35, 39.36], [-8.94, 6.34, 37.7], [-1.86, 1.55, 37.62], [3.03, 5.59, 34.29], [-4.29, 10.41, 34.23], [-9.05, 6.41, 32.57], [-1.84, 1.59, 31.36], [-5.45, 11.23, 30.38], [1.73, 6.4, 29.18], [-7.82, 5.67, 27.46], [-0.7, 0.76, 27.53], [-5.29, 6.36, 44.42], [-3.03, 4.72, 44.4], [-2.97, 7.15, 42.74], [-0.57, 5.53, 41.55], [-4.17, 5.55, 40.53], [-1.78, 3.93, 39.36], [-1.74, 6.34, 37.7], [-4.26, 7.98, 37.62], [-4.17, 5.59, 34.29], [-1.89, 3.99, 34.23], [-1.85, 6.41, 32.57], [-4.24, 8.01, 31.37], [-3.05, 4.8, 30.38], [-5.48, 6.39, 29.19], [-0.61, 5.61, 27.42], [-3.11, 7.14, 27.56], [-0.49, 3.15, 44.42], [-7.83, 7.93, 44.4], [1.83, 3.94, 42.74], [-5.37, 8.75, 41.55], [0.63, 2.34, 40.53], [-6.58, 7.14, 39.36], [-6.54, 9.56, 37.7], [0.54, 4.77, 37.62], [0.63, 2.37, 34.29], [-6.69, 7.2, 34.23], [-6.65, 9.62, 32.57], [0.55, 4.79, 31.37], [-7.86, 8.01, 30.37], [-0.65, 3.21, 29.16], [-5.38, 8.87, 27.62], [1.73, 3.97, 27.49]], "relaxed_positions_A": [[-5.9, 5.01, 6.78], [-8.29, 5.95, 6.94], [-2.58, 6.86, 7.72], [-0.09, 8.03, 7.62], [-3.37, 11.25, 9.24], [-0.95, 10.07, 9.13], [-0.09, 9.18, 10.0], [-2.46, 8.04, 10.06], [-5.69, 4.82, 11.58], [-8.08, 5.98, 11.59], [-2.4, 6.87, 12.44], [-4.79, 8.03, 12.45], [-3.2, 11.24, 13.98], [-0.79, 10.08, 13.99], [-4.71, 9.19, 14.84], [-2.3, 8.03, 14.85], [-5.51, 4.82, 16.38], [-7.9, 5.98, 16.39], [-2.22, 6.87, 17.24], [-4.61, 8.03, 17.25], [-3.03, 11.24, 18.77], [-5.42, 3.66, 18.78], [-4.53, 9.19, 19.61], [-2.12, 8.04, 19.68], [-5.32, 4.84, 21.17], [-7.71, 5.96, 21.24], [-2.04, 6.9, 22.1], [-4.44, 8.0, 21.99], [-2.9, 11.32, 23.72], [-5.17, 3.71, 23.46], [-4.32, 9.2, 24.26], [-1.82, 8.32, 24.55], [3.7, 5.01, 6.78], [1.31, 5.95, 6.94], [-7.38, 6.86, 7.72], [-4.89, 8.03, 7.62], [1.43, 4.82, 9.24], [-5.75, 10.07, 9.13], [-4.89, 9.18, 10.0], [-7.26, 8.04, 10.06], [-5.69, 11.24, 11.58], [1.52, 5.98, 11.59], [-7.2, 6.87, 12.44], [0.01, 1.61, 12.45], [1.6, 4.82, 13.98], [-5.59, 10.08, 13.99], [0.09, 2.77, 14.84], [-7.1, 8.03, 14.85], [-5.51, 11.24, 16.38], [1.7, 5.98, 16.39], [-7.02, 6.87, 17.24], [0.19, 1.61, 17.25], [1.77, 4.82, 18.77], [-5.42, 10.08, 18.78], [0.27, 2.77, 19.6], [-6.91, 8.03, 19.67], [-5.35, 11.23, 21.18], [1.89, 5.97, 21.24], [-6.86, 6.86, 22.08], [0.37, 1.58, 21.94], [1.92, 4.95, 23.77], [-5.2, 10.07, 23.49], [0.53, 2.81, 24.17], [-6.73, 8.2, 24.49], [-1.1, 5.01, 6.78], [-3.49, 5.95, 6.94], [2.22, 6.86, 7.72], [-0.09, 1.61, 7.62], [-3.37, 4.82, 9.24], [-0.95, 3.65, 9.13], [-0.09, 2.76, 10.0], [2.34, 8.04, 10.06], [-0.89, 4.82, 11.58], [-3.28, 5.98, 11.59], [2.4, 6.87, 12.44], [0.01, 8.03, 12.45], [-3.2, 4.82, 13.98], [-0.79, 3.66, 13.99], [0.09, 9.19, 14.84], [-2.3, 1.61, 14.85], [-0.71, 4.82, 16.38], [-3.1, 5.98, 16.39], [2.58, 6.87, 17.24], [0.19, 8.03, 17.25], [-3.03, 4.82, 18.77], [-0.62, 3.66, 18.78], [0.27, 9.19, 19.6], [-2.12, 1.61, 19.67], [-0.54, 4.84, 21.17], [-2.91, 5.98, 21.28], [2.76, 6.87, 22.07], [0.36, 8.01, 21.96], [-2.88, 5.0, 23.81], [-0.36, 3.7, 23.46], [0.55, 9.26, 24.18], [-1.86, 1.85, 24.36], [-2.89, 9.57, 44.43], [-0.62, 7.92, 44.4], [-5.36, 3.93, 42.75], [-2.97, 2.31, 41.56], [-1.76, 8.75, 40.54], [0.63, 7.13, 39.36], [-4.13, 3.13, 37.71], [-6.66, 4.76, 37.62], [-1.77, 8.79, 34.3], [0.51, 7.19, 34.23], [-4.24, 3.19, 32.57], [-6.65, 4.8, 31.39], [-0.65, 8.0, 30.38], [-3.02, 9.62, 29.21], [-3.0, 2.44, 27.58], [-5.52, 3.95, 27.47], [1.91, 6.36, 44.43], [-5.42, 11.13, 44.4], [-0.56, 0.72, 42.75], [-7.77, 5.53, 41.56], [3.04, 5.54, 40.54], [-4.17, 10.34, 39.36], [-8.93, 6.34, 37.71], [-1.86, 1.55, 37.62], [3.03, 5.58, 34.3], [-4.29, 10.41, 34.23], [-9.04, 6.4, 32.57], [-1.84, 1.58, 31.38], [-5.44, 11.22, 30.38], [1.75, 6.39, 29.21], [-7.77, 5.67, 27.43], [-0.73, 0.73, 27.49], [-5.29, 6.36, 44.43], [-3.02, 4.71, 44.4], [-2.96, 7.15, 42.75], [-0.57, 5.53, 41.56], [-4.16, 5.54, 40.54], [-1.77, 3.92, 39.36], [-1.73, 6.34, 37.71], [-4.26, 7.97, 37.62], [-4.17, 5.58, 34.3], [-1.89, 3.98, 34.23], [-1.84, 6.4, 32.57], [-4.24, 8.0, 31.38], [-3.05, 4.8, 30.39], [-5.46, 6.4, 29.21], [-0.56, 5.63, 27.41], [-3.15, 7.12, 27.5], [-0.49, 3.15, 44.43], [-7.82, 7.92, 44.4], [1.84, 3.93, 42.75], [-5.37, 8.74, 41.56], [0.64, 2.33, 40.54], [-6.57, 7.13, 39.36], [-6.53, 9.55, 37.71], [0.54, 4.76, 37.62], [0.63, 2.37, 34.3], [-6.69, 7.19, 34.23], [-6.64, 9.61, 32.57], [0.55, 4.79, 31.39], [-7.85, 8.01, 30.38], [-0.64, 3.19, 29.2], [-5.32, 8.88, 27.55], [1.67, 3.94, 27.47]], "largest_force_eV_per_A": 0.066}, "notes_on_the_results": {"warnings": ["The slab of KO carries a field, by which its levels are put 0.18 eV higher at the interface than in its middle. The values are less sure for that."]}, "run_times": ["structure search with the learned potential PET-MAD and D3 (160 atoms): 282 s on 16 vCPUs (Intel Xeon).", "r²SCAN+rVV10 potentials and edges of a bulk crystal in our DFT code (8 atoms): 4 s on 16 vCPUs (AMD EPYC).", "HSE06 band edges of a bulk crystal in our DFT code (8 atoms): 7 s on 16 vCPUs (AMD EPYC).", "r²SCAN+rVV10 relaxation of a slab in our DFT code, 3 runs (64 to 160 atoms): 123 to 996 s each on 16 vCPUs (AMD EPYC, Intel Xeon).", "r²SCAN+rVV10 single point of a slab in our DFT code (160 atoms): 394 s on 60 vCPUs (AMD EPYC).", "r²SCAN+rVV10 single point of a slab in our DFT code, 2 runs (64 to 96 atoms): 127 to 138 s each on 16 vCPUs (Intel Xeon)."]}